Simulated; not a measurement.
{"series": "Adsorption of SiH4 on bixbyite Y₂O₃(111), beyond DFT", "what_changes": "how the surface is ended", "about": "These values are gathered from the members' own records, and the series may have further members that aren't given here. A pair of members is compared in the methods that have both. The methods disagree on it if two put it in opposite orders, each by more than any stated margin, and it's otherwise too close to tell if one is within that margin. Signs are counted likewise. A percentage is null where the mean size is within the margin. Agreement between methods doesn't show that they're right.", "quantities": [{"quantity": "adsorption energy, in eV", "methods_and_checks": ["Plane-wave PAW DFT, with one adsorbate in a periodic slab's cell. A learned potential proposed the poses, r²SCAN+rVV10 relaxed the best, and the other functionals took its lowest structure, which they relaxed again on metals and left as it was elsewhere, so another form may be lower in them. Each value is for the lowest structure found in which the adsorbate stays whole, counted from the clean slab and the free adsorbate, and is negative for binding. A member that reacted in every start, or in effect in its lowest structure, is missing. Reactions weren't searched for and no barrier was calculated, so a member with no remark on a lower product may be only metastable too. Members can also differ in their cell, as each one's coverage shows, and unlike surfaces in their slab's thickness and in how fully they're ended. The methods beyond DFT are single points on r²SCAN+rVV10's structures. The RPA takes the whole slab and PBEsol's orbitals, and rSE adds renormalised single excitations. A CCSD(T)-corrected value is RPA+rSE's on the slab, or failing that r²SCAN+rVV10's, plus CCSD(T)'s difference from it on a capped cluster."], "members": [{"member": "bare bixbyite Y₂O₃(111)", "note": "0.5 per nm²; Si bonded to the surface's O at 1.80 Å; in r²SCAN+rVV10 its class is unchecked against measurements; in RPA+rSE its class is unchecked against measurements", "RPA+rSE": -0.69, "RPA": -0.6, "r²SCAN+rVV10": -0.82, "rev-vdW-DF2": -0.61, "RPBE-D3": -0.49, "HSE06-D3": -0.98, "ωB97M-V": -0.81}, {"member": "fluorinated bixbyite Y₂O₃(111), with 3.1 bridging F per nm²", "note": "0.5 per nm²; Si bonded to the surface's O at 1.80 Å; in r²SCAN+rVV10 its class is unchecked against measurements; in RPA+rSE its class is unchecked against measurements", "RPA+rSE": -0.58, "RPA": -0.43, "r²SCAN+rVV10": -0.67, "rev-vdW-DF2": -0.41, "RPBE-D3": -0.18, "HSE06-D3": -0.79, "ωB97M-V": -0.64}, {"member": "hydroxylated bixbyite Y₂O₃(111), with 3.1 bridging OH per nm²", "note": "0.5 per nm²; Si bonded to the surface's O at 1.78 Å; in r²SCAN+rVV10 its class is unchecked against measurements; in RPA+rSE its class is unchecked against measurements", "RPA+rSE": -0.76, "RPA": -0.62, "r²SCAN+rVV10": -0.89, "rev-vdW-DF2": -0.64, "RPBE-D3": -0.49, "HSE06-D3": -1.04, "ωB97M-V": -0.88}], "agreement": {"margin": 0.05, "all methods": {"on_each_member's_sign": {"agree": 3, "disagree": 0}, "on_each_pair's_order": {"agree": 2, "disagree": 0, "too_close_to_tell": 1}}, "RPA against RPA+rSE": {"on_each_member's_sign": {"agree": 3, "disagree": 0}, "on_each_pair's_order": {"agree": 2, "disagree": 0, "too_close_to_tell": 1}, "mean_difference": 0.127, "mean_absolute_difference_as_percent_of_the_mean_size": 18.7, "mean_absolute_difference_in_changes_between_members_as_percent_of_their_mean_size": 33.3}, "r²SCAN+rVV10 against RPA+rSE": {"on_each_member's_sign": {"agree": 3, "disagree": 0}, "on_each_pair's_order": {"agree": 3, "disagree": 0}, "mean_difference": -0.117, "mean_absolute_difference_as_percent_of_the_mean_size": 17.2, "mean_absolute_difference_in_changes_between_members_as_percent_of_their_mean_size": 22.2}, "rev-vdW-DF2 against RPA+rSE": {"on_each_member's_sign": {"agree": 3, "disagree": 0}, "on_each_pair's_order": {"agree": 2, "disagree": 0, "too_close_to_tell": 1}, "mean_difference": 0.123, "mean_absolute_difference_as_percent_of_the_mean_size": 18.2, "mean_absolute_difference_in_changes_between_members_as_percent_of_their_mean_size": 50.0}, "RPBE-D3 against RPA+rSE": {"on_each_member's_sign": {"agree": 3, "disagree": 0}, "on_each_pair's_order": {"agree": 2, "disagree": 0, "too_close_to_tell": 1}, "mean_difference": 0.29, "mean_absolute_difference_as_percent_of_the_mean_size": 42.9, "mean_absolute_difference_in_changes_between_members_as_percent_of_their_mean_size": 111.1}, "HSE06-D3 against RPA+rSE": {"on_each_member's_sign": {"agree": 3, "disagree": 0}, "on_each_pair's_order": {"agree": 3, "disagree": 0}, "mean_difference": -0.26, "mean_absolute_difference_as_percent_of_the_mean_size": 38.4, "mean_absolute_difference_in_changes_between_members_as_percent_of_their_mean_size": 44.4}, "ωB97M-V against RPA+rSE": {"on_each_member's_sign": {"agree": 3, "disagree": 0}, "on_each_pair's_order": {"agree": 3, "disagree": 0}, "mean_difference": -0.1, "mean_absolute_difference_as_percent_of_the_mean_size": 14.8, "mean_absolute_difference_in_changes_between_members_as_percent_of_their_mean_size": 33.3}}}]}